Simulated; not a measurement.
{"series": "The 180° wall on (010), with the tetragonal pattern reversed and the polar layers in register, which is locally Pbca, moving so that the threefold oxygens pass through the cations' plane, into the next tetrahedron along c, in Hf₀.₅Zr₀.₅O₂ (ordered, in planes that alternate along c), on its own relaxed lattice, with a defect at (0, 0, 0.5) of the non-polar parent's cell, in a supercell of 168 sites", "what_changes": "the defect", "about": "These values are gathered from the members' own records, and the series may have further members that aren't given here. A pair of members is compared in the methods that have both. The methods disagree on it if two put it in opposite orders, each by more than any stated margin, and it's otherwise too close to tell if one is within that margin. Signs are counted likewise. A percentage is null where the mean size is within the margin. Agreement between methods doesn't show that they're right.", "quantities": [{"quantity": "the defect's binding energy to the wall, in eV", "methods_and_checks": ["Plane-wave PAW DFT at 0 K in the DFT code. The structures are r²SCAN+rVV10's, and the other methods are single points on those, scaled to their own lattices. No measured binding energy was found. In cells of 1.5 to 2.25 times the area, those of 54 cases in wurtzites changed on average by 7% of their mean size (one more took another form), three in PbTiO₃ by 27% and nine in HfO₂ by 23%."], "members": [{"member": "an interstitial Li, with a charge of +1", "r²SCAN+rVV10": -0.002, "r²SCAN": -0.002, "PBEsol": -0.002, "LDA": -0.001, "HSE06": -0.002}, {"member": "an interstitial O, with a charge of −2", "note": "Deep in A the defect shifted 1 of the rows beside it by over a third of a reversal. Deep in B the defect shifted 1 of the rows beside it by over a third of a reversal. In 1 of the 6 relaxed structures, which are marked below, a host atom lies over 1 Å from its place in the clean cell, so the defect has changed its form there. Any value that rests on them includes that change, which in so narrow a cell can take in a whole layer of oxygen. Such a layer can be half reversed, so the wall's stated distances are then only nominal, a lower form at one place may have been refused as another's, and one step's barrier isn't like for like with other defects'. The extra oxygen is just like the host's, and can hold its own layer partly reversed. So two neighbouring places below can be the same wall with that oxygen moved sideways, and no one barrier is given for a step through the defect.", "r²SCAN+rVV10": 0.022, "r²SCAN": 0.022, "PBEsol": 0.02, "LDA": 0.019, "HSE06": 0.027}], "agreement": {"margin": 0.02, "all methods": {"on_each_member's_sign": {"agree": 0, "disagree": 0, "too_close_to_tell": 2}, "on_each_pair's_order": {"agree": 0, "disagree": 0, "too_close_to_tell": 1}}, "r²SCAN against r²SCAN+rVV10": {"on_each_member's_sign": {"agree": 1, "disagree": 0, "too_close_to_tell": 1}, "on_each_pair's_order": {"agree": 1, "disagree": 0}, "mean_difference": 0.0, "mean_absolute_difference_as_percent_of_the_mean_size": null, "mean_absolute_difference_in_changes_between_members_as_percent_of_their_mean_size": 0.0}, "PBEsol against r²SCAN+rVV10": {"on_each_member's_sign": {"agree": 0, "disagree": 0, "too_close_to_tell": 2}, "on_each_pair's_order": {"agree": 1, "disagree": 0}, "mean_difference": -0.001, "mean_absolute_difference_as_percent_of_the_mean_size": null, "mean_absolute_difference_in_changes_between_members_as_percent_of_their_mean_size": 8.3}, "LDA against r²SCAN+rVV10": {"on_each_member's_sign": {"agree": 0, "disagree": 0, "too_close_to_tell": 2}, "on_each_pair's_order": {"agree": 0, "disagree": 0, "too_close_to_tell": 1}, "mean_difference": -0.001, "mean_absolute_difference_as_percent_of_the_mean_size": null, "mean_absolute_difference_in_changes_between_members_as_percent_of_their_mean_size": 16.7}, "HSE06 against r²SCAN+rVV10": {"on_each_member's_sign": {"agree": 1, "disagree": 0, "too_close_to_tell": 1}, "on_each_pair's_order": {"agree": 1, "disagree": 0}, "mean_difference": 0.0025, "mean_absolute_difference_as_percent_of_the_mean_size": null, "mean_absolute_difference_in_changes_between_members_as_percent_of_their_mean_size": 20.8}}}, {"quantity": "the highest climb to pass the defect, in the harder direction, less the clean wall's barrier, in eV", "methods_and_checks": ["Plane-wave PAW DFT at 0 K in the DFT code. The structures are r²SCAN+rVV10's, and the other methods are single points on those, scaled to their own lattices. These barriers are for a periodic cell, and none has been checked against a measurement. In AlN eight defects' effects on one changed by 100% of their mean size, on average, in a cell of twice the area."], "members": [{"member": "an interstitial Li, with a charge of +1", "r²SCAN+rVV10": 0.145, "r²SCAN": 0.153, "PBEsol": 0.144, "LDA": 0.133, "HSE06": 0.159}, {"member": "an interstitial O, with a charge of −2", "note": "Deep in A the defect shifted 1 of the rows beside it by over a third of a reversal. Deep in B the defect shifted 1 of the rows beside it by over a third of a reversal. In 1 of the 6 relaxed structures, which are marked below, a host atom lies over 1 Å from its place in the clean cell, so the defect has changed its form there. Any value that rests on them includes that change, which in so narrow a cell can take in a whole layer of oxygen. Such a layer can be half reversed, so the wall's stated distances are then only nominal, a lower form at one place may have been refused as another's, and one step's barrier isn't like for like with other defects'. The extra oxygen is just like the host's, and can hold its own layer partly reversed. So two neighbouring places below can be the same wall with that oxygen moved sideways, and no one barrier is given for a step through the defect.", "r²SCAN+rVV10": 0.23, "r²SCAN": 0.2, "PBEsol": 0.204, "LDA": 0.227, "HSE06": 0.184}], "agreement": {"margin": 0.02, "all methods": {"on_each_member's_sign": {"agree": 2, "disagree": 0}, "on_each_pair's_order": {"agree": 1, "disagree": 0}}, "r²SCAN against r²SCAN+rVV10": {"on_each_member's_sign": {"agree": 2, "disagree": 0}, "on_each_pair's_order": {"agree": 1, "disagree": 0}, "mean_difference": -0.011, "mean_absolute_difference_as_percent_of_the_mean_size": 10.1, "mean_absolute_difference_in_changes_between_members_as_percent_of_their_mean_size": 44.7}, "PBEsol against r²SCAN+rVV10": {"on_each_member's_sign": {"agree": 2, "disagree": 0}, "on_each_pair's_order": {"agree": 1, "disagree": 0}, "mean_difference": -0.0135, "mean_absolute_difference_as_percent_of_the_mean_size": 7.2, "mean_absolute_difference_in_changes_between_members_as_percent_of_their_mean_size": 29.4}, "LDA against r²SCAN+rVV10": {"on_each_member's_sign": {"agree": 2, "disagree": 0}, "on_each_pair's_order": {"agree": 1, "disagree": 0}, "mean_difference": -0.0075, "mean_absolute_difference_as_percent_of_the_mean_size": 4.0, "mean_absolute_difference_in_changes_between_members_as_percent_of_their_mean_size": 10.6}, "HSE06 against r²SCAN+rVV10": {"on_each_member's_sign": {"agree": 2, "disagree": 0}, "on_each_pair's_order": {"agree": 1, "disagree": 0}, "mean_difference": -0.016, "mean_absolute_difference_as_percent_of_the_mean_size": 16.0, "mean_absolute_difference_in_changes_between_members_as_percent_of_their_mean_size": 70.6}}}]}